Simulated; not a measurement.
{"formula": "FrClF4", "space_group": "C2/c", "property": "phonon spectrum", "method": {"name": "harmonic phonons by finite displacements in r²SCAN", "program": "The DFT code for the forces and phonopy 4.13 for the dynamical matrices, with our own scripts for the force constants, their interpolation and the sums", "known_error": "In our tests of r²SCAN on insulators without moments, the highest optical frequency at Γ, without any longitudinal shift, was typically 1.3% from the measured one (91 crystals) and the entropy at 298 K 1.2% (62), with nine in ten within about 6 and 4%, but one soft polar mode was 30% too low. Those tests had phonopy's usual interpolation, and not this one, which hasn't been tested against measurement. It's least sure for the softest sound waves, which it can make too stiff or too soft, and so for the displacements, above all in layers, chains or molecules."}, "notes": ["The force constants are from frozen waves at 6 distinct wavevectors, on a superlattice that is at least 11 Å across.", "The LO–TO splitting is from Born charges and ε∞ found by perturbation theory with r²SCAN.", "The optical frequencies at Γ are without the shift of the longitudinal modes.", "The sums over the modes are given whether or not the crystal survives to each temperature, and leave out anharmonicity and thermal expansion.", "An instability between the calculated wavevectors could be missed, as could a weak one to a uniform strain.", "The Debye temperature is that of a Debye spectrum with the same mean frequency, and can lie far from the usual one, which rests on the sound waves.", "Wavevectors q are in the reciprocal axes of the conventional cell.", "The vibrations are calculated without spin–orbit coupling, which can shift them with such heavy atoms.", "The remaining notes are on the crystal's structure and ground state.", "Nearly all the compounds of Fr from which the hull is built are copies of like elements' compounds, so a missing competing phase is likelier than usual.", "The gap of a halide in r²SCAN is typically 25 to 35% too narrow, by our tests."], "values": {"has_imaginary_modes": false, "highest_frequency_cm-1": 639, "optical_frequencies_at_gamma_cm-1": [36, 38, 52, 54, 58, 65, 68, 70, 72, 72, 80, 82, 86, 88, 97, 197, 200, 212, 214, 232, 238, 275, 275, 388, 392, 419, 421, 498, 498, 509, 521, 534, 565], "highest_longitudinal_frequency_at_gamma_cm-1": 639, "frequencies_at_zone_boundary_cm-1": {"q = (0, 0, 1/2)": [18, 18, 26, 26, 36, 36, 60, 60, 65, 65, 70, 70, 85, 85, 87, 87, 93, 93, 199, 199, 213, 213, 235, 235, 275, 275, 390, 390, 423, 423, 498, 498, 523, 523, 567, 567], "q = (1, 0, 0)": [19, 23, 24, 34, 35, 52, 59, 60, 66, 68, 69, 72, 73, 77, 78, 90, 92, 100, 196, 200, 211, 213, 239, 240, 275, 277, 392, 392, 419, 420, 498, 498, 520, 527, 556, 639], "q = (1/2, 1/2, 1/2)": [21, 24, 33, 33, 36, 49, 52, 53, 60, 61, 66, 70, 76, 76, 82, 86, 87, 100, 198, 202, 209, 216, 237, 240, 274, 280, 386, 394, 420, 420, 498, 499, 522, 543, 567, 593], "q = (1/2, 1/2, 0)": [26, 27, 31, 33, 42, 42, 50, 53, 56, 59, 68, 69, 76, 79, 80, 86, 92, 96, 201, 201, 209, 217, 238, 239, 275, 279, 386, 393, 420, 422, 498, 498, 530, 540, 582, 583], "q = (1, 0, 1/2)": [27, 27, 30, 30, 38, 38, 62, 62, 65, 65, 69, 69, 75, 75, 87, 87, 93, 93, 199, 199, 212, 212, 240, 240, 276, 276, 390, 390, 420, 420, 497, 497, 531, 531, 596, 596]}, "dispersion_cm-1": {"(ζ, 0, 0)": {"ζ = 0": [0, 0, 0, 36, 38, 52, 54, 62, 65, 70, 71, 72, 80, 82, 86, 87, 88, 97, 197, 200, 214, 214, 234, 238, 275, 275, 388, 392, 419, 421, 498, 498, 520, 534, 565, 639], "ζ = 1/2*": [15, 19, 29, 30, 33, 44, 60, 62, 66, 69, 71, 72, 74, 75, 84, 89, 93, 94, 198, 199, 211, 214, 236, 238, 275, 276, 391, 395, 419, 421, 497, 500, 521, 542, 549, 638], "ζ = 1": [19, 23, 24, 34, 35, 52, 59, 60, 66, 68, 69, 72, 73, 77, 78, 90, 92, 100, 196, 200, 211, 213, 239, 240, 275, 277, 392, 392, 419, 420, 498, 498, 520, 527, 556, 639]}, "(0, ζ, 0)": {"ζ = 0": [0, 0, 0, 36, 38, 52, 54, 58, 65, 68, 70, 72, 80, 80, 86, 88, 97, 97, 197, 200, 212, 214, 232, 239, 275, 275, 388, 392, 419, 427, 498, 498, 509, 521, 541, 635], "ζ = 1/2*": [22, 26, 30, 33, 41, 47, 50, 55, 56, 62, 69, 73, 74, 77, 80, 87, 88, 100, 198, 203, 212, 213, 237, 241, 274, 280, 386, 390, 420, 422, 496, 499, 529, 559, 559, 588], "ζ = 1": [19, 23, 24, 34, 35, 52, 59, 60, 66, 68, 69, 72, 73, 77, 78, 90, 92, 100, 196, 200, 211, 213, 239, 240, 275, 277, 392, 392, 419, 420, 498, 498, 520, 527, 556, 639]}, "(0, 0, ζ)": {"ζ = 0": [0, 0, 0, 36, 38, 52, 54, 60, 65, 68, 70, 72, 80, 82, 86, 88, 93, 97, 197, 200, 213, 214, 233, 238, 275, 275, 388, 392, 421, 424, 498, 498, 509, 534, 565, 569], "ζ = 1/4*": [10, 12, 18, 31, 34, 48, 56, 60, 65, 67, 69, 72, 81, 85, 86, 89, 91, 96, 198, 200, 213, 214, 233, 237, 275, 275, 389, 392, 422, 424, 498, 498, 513, 531, 566, 568], "ζ = 1/2": [18, 18, 26, 26, 36, 36, 60, 60, 65, 65, 70, 70, 85, 85, 87, 87, 93, 93, 199, 199, 213, 213, 235, 235, 275, 275, 390, 390, 423, 423, 498, 498, 523, 523, 567, 567]}}, "density_of_states": {"bin_width_cm-1": 40, "percent_of_modes": [13, 26, 11, 0, 3, 12, 7, 0, 0, 6, 6, 0, 6, 6, 3, 1]}, "mean_frequency_cm-1": 216, "mean_frequency_by_element_cm-1": {"Fr": 41, "Cl": 354, "F": 225}, "debye_temperature_of_the_mean_frequency_K": 414, "widest_gap_cm-1": 104, "branch_groups": [{"branches": 18, "range_cm-1": [0, 100], "kinetic_energy_percent": {"F": 56, "Fr": 33, "Cl": 11}}, {"branches": 2, "range_cm-1": [196, 203], "kinetic_energy_percent": {"F": 100}}, {"branches": 2, "range_cm-1": [209, 217], "kinetic_energy_percent": {"F": 96}}, {"branches": 2, "range_cm-1": [232, 241], "kinetic_energy_percent": {"F": 96}}, {"branches": 2, "range_cm-1": [274, 280], "kinetic_energy_percent": {"F": 100}}, {"branches": 2, "range_cm-1": [384, 395], "kinetic_energy_percent": {"F": 99}}, {"branches": 2, "range_cm-1": [419, 427], "kinetic_energy_percent": {"Cl": 67, "F": 33}}, {"branches": 2, "range_cm-1": [495, 502], "kinetic_energy_percent": {"F": 99}}, {"branches": 4, "range_cm-1": [509, 639], "kinetic_energy_percent": {"Cl": 62, "F": 38}}], "zero_point_energy_meV_per_atom": 40.2, "vibrational_free_energy_meV_per_atom": {"50 K": 38, "100 K": 32, "200 K": 7, "298 K": -26, "600 K": -170, "1000 K": -419}, "vibrational_entropy_J_per_K_mol_atoms": {"50 K": 8.6, "100 K": 17.1, "200 K": 28.8, "298 K": 37.1, "600 K": 53.3, "1000 K": 65.7}, "isochoric_heat_capacity_J_per_K_mol_atoms": {"50 K": 10.0, "100 K": 14.4, "200 K": 19.5, "298 K": 21.8, "600 K": 24.0, "1000 K": 24.6}, "isochoric_specific_heat_at_298_K_J_per_g_K": 0.392, "mean_on_site_force_constant_N_per_m": {"Fr": 29, "Cl": 360, "F": 87}, "rms_displacement_along_one_axis_at_298_K_Å": {"Fr": 0.201, "Cl": 0.192, "F": 0.242}, "rms_displacement_along_one_axis_at_0_K_Å": {"Fr": 0.048, "Cl": 0.06, "F": 0.088}, "rms_displacement_by_axis_at_298_K_Å": {"Fr": {"a": 0.207, "b": 0.19, "c": 0.199}, "Cl": {"a": 0.197, "b": 0.187, "c": 0.186}, "F": {"a": 0.219, "b": 0.234, "c": 0.263}}}, "structure": {"cell": {"a": 11.024, "b": 5.689, "c": 8.752, "beta": 109.63}, "sites": [["Fr", "4e", 0, 0.2039, 0.25], ["Cl", "4c", 0.25, 0.25, 0], ["F", "8f", 0.0781, 0.3072, 0.9347], ["F", "8f", 0.2253, 0.0105, 0.606]], "relaxed_in": "r²SCAN", "starting_structure": "a guess, made by putting other elements into another crystal's structure, with its cell estimated from like compounds, by learned potentials and a fit to DFT's volumes"}, "ground_state": {"method": "r²SCAN", "program": "dft", "energy_above_hull_meV_per_atom": 0, "magnetic_order": "none"}, "notes_on_the_results": {"notes": ["For the interpolation, each force constant, apart from the dipoles' part, which is summed by Ewald's method, is shared among its pair's periodic images, with weights that fall as the seventh power of their distance, and the shares are then adjusted to meet Born and Huang's conditions of rotational invariance and zero stress. That leaves the modes at the superlattice's own wavevectors as they were calculated.", "The zone's boundary is listed only where a wave doubles the cell. The softest mode there has 72% of its kinetic energy on Fr and 21% on F.", "The dispersion's lines are in the reciprocal axes of the conventional cell, and run from Γ up to the wave that doubles the primitive cell. A point with * is interpolated, which is least sure for the lowest branches, and can make a real mode imaginary, or an imaginary one real. At ζ = 0 the longitudinal modes have their shift for that direction."]}, "run_times": {"this_property": ["r²SCAN single point, 23 runs (12 atoms, 48 k-points): 28 to 72 s each on 4 vCPUs (Intel Xeon), summing to 24 min.", "r²SCAN single point, 68 runs (24 atoms, 24 k-points): 25 to 89 s each on 16 vCPUs (Intel Xeon), summing to 46 min.", "r²SCAN DFPT permittivity and Born charges with their ground state (12 atoms, 48 k-points, 96-point k-mesh for the field's response in a reduced basis, 256-point k-mesh for the sum of the electric susceptibility): 3.4 min on 16 vCPUs (Intel Xeon).", "phonopy, phonon spectrum and thermal properties from given force constants (12 atoms): 5 s on 4 vCPUs (AMD EPYC).", "phonopy, phonon spectrum and thermal properties from given force constants (12 atoms): 36 s on 1 vCPU (Intel Xeon).", "phonopy, phonon density of states from given force constants (12 atoms): 15 s on 1 vCPU (Intel Xeon).", "phonopy, phonon dispersion from given force constants (12 atoms): 1 s on 1 vCPU (Intel Xeon).", "Together these used 15 vCPU-hours."]}}